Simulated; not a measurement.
{"formula": "CsGeH", "space_group": "P2_1/m", "property": "Bader charges", "method": {"name": "r²SCAN+rVV10, with Bader's analysis of the density", "program": "our DFT code", "known_error": "In our tests on over 100 crystals, our DFT code's and VASP's mean charges of an element differed by 0.01 e in the median, and by about 0.3 e at most, in perchlorates, where our DFT code's match a calculation with all the electrons."}, "notes": ["A Bader charge is not an oxidation state: in a salt it's usually smaller, and in an alloy it also counts how the atoms share the space.", "Our own script averages the atoms' charges, and gives any maximum of the density on a bond between two like atoms of a non-metal or metalloid to those atoms."], "caution": "The crystal's structure or ground state is in some doubt; see the notes after the results.", "values": {"mean_charges_e": {"Cs": 0.72, "Ge": -0.24, "H": -0.48}, "mean_basin_volumes_Å3": {"Cs": 39.8, "Ge": 32.0, "H": 9.4}}, "structure": {"cell": {"a": 5.475, "b": 4.185, "c": 7.521, "beta": 109.32}, "sites": [["Cs", "2e", 0.1659, 0.25, 0.307], ["Ge", "2e", 0.4253, 0.25, 0.89], ["H", "2e", 0.1456, 0.25, 0.9149]], "relaxed_in": "r²SCAN+rVV10", "starting_structure": "a guess, made by putting other elements into a known structure and scaling its cell"}, "ground_state": {"method": "r²SCAN+rVV10", "program": "our DFT code", "energy_above_hull_meV_per_atom": 17, "magnetic_order": "none"}, "notes_on_the_results": {"notes": ["The remaining notes are on the crystal's structure and ground state.", "At its size, the gap in r²SCAN+rVV10 is typically 20 to 40% too narrow, by our tests, and can be under half the real one."]}, "run_times": {"this_property": ["Our DFT code, r²SCAN+rVV10 single point with Bader charges (6 atoms, 240 k-points): 12 s on 4 vCPUs (Intel Xeon)."]}}